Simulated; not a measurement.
{"reaction": "MoH2(EtCp)2 + CH3OH → MoH2(CH3O)(EtCp) + EtCpH", "what": "Protolysis in the gas: the CH3O of CH3OH takes the place of EtCp on Mo, and that leaves with its H.", "abbreviations": {"EtCpH": "1-ethylcyclopentadiene, C7H10", "EtCp": "ethylcyclopentadienyl, C7H9"}, "about": "One reaction of two uncharged molecules in the gas. The first is a precursor for atomic layer or chemical vapour deposition, a fragment of one or the product of its earlier exchanges, and the other a co-reactant, etchant, by-product or radical that it may meet. Such reactions run where doses overlap, and are only analogues of those on a surface. The reaction was listed by rule, so the same pair may react faster in another way, and its molecules may never have been made. Each is taken as a monomer, though some, such as BH3 and many of Al's, dimerise. Formulas show which atoms are joined, and no multiple bonds.", "method": {"program": "PySCF 2.15.1, in Gaussian basis sets with density fitting. Elements beyond Kr have scalar-relativistic core potentials, and lighter ones no relativity.", "search": "The learned potential OrbMol-v2 searched each molecule's shapes, conformers and spins. It sought the path from random guesses with the bonds half made, and by drawing the free molecules together, and followed each saddle down on both sides. Isomers of one complex are taken to interconvert freely.", "structures": "The lowest few forms of each molecule and the lowest path's saddles were relaxed in ωB97X-D3(BJ), in def2-TZVP with def2-SVP on C and H. So were that path's intermediates, and the reactants' complex and the deepest one where the potential binds them by over 34 kJ/mol, in one whole spin. That functional also gave the harmonic vibrations (by finite differences), the dipoles, the Mayer bond orders and the Hirshfeld charges, whose free atoms are spherical, spin-restricted Hartree–Fock ones.", "energies": "Single points on those structures in def2-TZVPD, with no counterpoise correction. ωB97M-V is the main method, and each molecule has the spin that is lowest in it. Open shells are unrestricted, and so is a singlet saddle, pair's complex or molecule with a partly filled d shell, where ωB97X-D3(BJ) finds that lower. Those states were tested for stability only in that functional, from which the others start. The d⁰ molecules of Cr, Ru and Os were tested too, unless a doubt says otherwise, but are taken as open shells only where all four functionals prefer that by 8 kJ/mol or more, since exact exchange favours it. Other singlet molecules are restricted and untested. r²SCAN has no exact exchange, and usually puts barriers too low. Spin–orbit coupling is left out, but for the levels of free O, OH and halogen atoms, which are from separate first-order PBE0 runs in our DFT code.", "thermal_terms": "Ideal gases at 1 bar, of rigid rotors with unscaled harmonic vibrations, each in one conformer. The entropy of modes under about 100 cm⁻¹ is damped by Grimme's formula. All the methods share these terms.", "rates": "Transition-state theory from the free reactants over each saddle, with Eckart's tunnelling. That is in series with their meeting, as hard spheres 5 Å across, and with the products' parting, by detailed balance with such a meeting (or for a single product, with its falling apart at kT/h). They're forward rates, in the limit of high pressure, with any complex in a steady state. An error of 10 kJ/mol changes one eightfold at 300 °C. The shared entropies' error can be tenfold too, and isn't in the spread."}, "known_errors": ["Against measurements on small molecules, ωB97M-V missed three of our five marks. Its reaction enthalpies are off by 7 kJ/mol on average (8%) in 27 cases with no transition metal, which passed, and by 20 (24%) in 14 with one, which missed. Its 16 rates of abstraction are off threefold on average, which passed. Its 12 other rates are off twentyfold, and their changes between like cases by 106%, which missed. The worst are its only two of transition metals: Ti(NMe2)4 with NH3 is ten million times too slow, for no known reason, and Fe(CO)4 with H2, which changes spin, 20,000 times too fast. Its 20 activation energies are off by 7 kJ/mol (42%), which missed. In that order CCSD(T), which lacks that Ti case, is off by 6%, 16%, elevenfold, eightfold and 21%. Four more cases have no calculated rate. Nearly all the rates are of silanes and germanes, and none is of Mo, W, Ru, Rh or Ir, nor of an exchange between centres, a silylation, an addition to an oxo or a transfer of O.", "In 47 random cases with a rate, most of them small, a separate search from other random starts gave one over ten times higher in 1 (2%), by 300,000 times, and over ten times lower in 2.", "DFT refines only the potential's lowest saddle for a stage, unless that fails. "], "molecules": {"MoH2(EtCp)2": {"spin": "singlet", "reacting_bonds": ["Mo–C 2.22 Å, order 0.54; summed over that group's 5 donor atoms, 2.37"], "charges_e": ["Mo +0.35"], "dipole_D": 0.99, "symmetry_number": 1}, "CH3OH": {"spin": "singlet", "reacting_bonds": ["H–O 0.96 Å, order 0.98"], "dipole_D": 1.78, "symmetry_number": 1}, "MoH2(CH3O)(EtCp)": {"spin": "singlet", "reacting_bonds": ["Mo–O 1.83 Å, order 0.94"], "charges_e": ["Mo +0.45"], "dipole_D": 1.22, "symmetry_number": 1}, "EtCpH": {"spin": "singlet", "reacting_bonds": ["H–C 1.11 Å, order 0.92"], "dipole_D": 0.76, "symmetry_number": 1}}, "reaction_enthalpy_at_298_K_kJ_mol": {"ωB97M-V": 145.2, "PW6B95-D3(BJ)": 150.2, "PBE0-D3(BJ)": 149.3, "r²SCAN-D4": 128.6, "range": "21.6 kJ/mol, 15% of their mean size", "signs": "agree"}, "of_which_zero_point_kJ_mol": -5.9, "reaction_entropy_at_298_K_J_mol_K": 46.3, "ωB97M-V_reaction_free_energy_at_1_bar_kJ_mol": {"100 °C": 128.2, "200 °C": 124.0, "300 °C": 119.9, "400 °C": 115.9}, "paths": [{"whole_spin": "singlet", "tries": 224, "path": "The lowest found. A lower one may exist.", "stages": [{"imaginary_mode_cm-1": "1272i", "enthalpy_over_the_free_reactants_at_298_K_kJ_mol": {"ωB97M-V": 164.8, "PW6B95-D3(BJ)": 162.7, "PBE0-D3(BJ)": 146.7, "r²SCAN-D4": 120.1, "range": "44.7 kJ/mol, 30% of their mean size", "signs": "agree"}, "of_which_zero_point_kJ_mol": -7.0, "entropy_at_298_K_J_mol_K": -180.7, "parting": ["Mo–C 2.16 Å, order 0.65; summed over that group's 5 donor atoms, 1.96", "H–O 1.25 Å, order 0.38"], "forming": ["Mo–O 2.11 Å, order 0.48", "H–C 1.34 Å, order 0.55"], "charge_on_the_first_reactants_atoms_e": 0.09, "structure_Å": "Mo 0.00 0.00 0.00; C -2.84 -2.16 -1.86; H -3.85 -2.60 -1.91; H -2.33 -2.56 -0.97; H -2.28 -2.50 -2.75; C -2.92 -0.64 -1.80; H -3.53 -0.32 -0.95; H -3.42 -0.25 -2.71; C -1.58 0.05 -1.70; C -0.33 -0.41 -2.20; H -0.15 -1.38 -2.65; C 0.63 0.64 -2.05; H 1.68 0.60 -2.34; C -0.02 1.76 -1.46; H 0.45 2.70 -1.17; C -1.37 1.39 -1.23; H -2.13 2.02 -0.77; C 0.23 -1.19 4.49; H 0.38 -1.02 5.56; H -0.31 -2.14 4.38; H -0.42 -0.39 4.09; C 1.57 -1.23 3.75; H 2.14 -0.31 3.96; H 2.19 -2.06 4.14; C 1.47 -1.40 2.26; C 2.50 -1.02 1.34; H 3.56 -1.10 1.58; C 1.92 -1.33 -0.01; H 2.52 -1.37 -0.91; C 0.68 -2.05 0.15; H 0.22 -2.78 -0.51; C 0.35 -1.87 1.56; H -0.56 -2.23 2.03; H -1.39 -0.86 0.25; H -1.03 0.77 1.10; C 1.10 2.15 2.00; H 2.02 2.67 2.33; H 0.40 2.90 1.60; H 0.62 1.69 2.89; O 1.42 1.19 1.02; H 2.20 0.28 1.38"}], "lowest_complexes_found": [{"what": "the reactants' complex", "enthalpy_over_the_free_reactants_at_298_K_kJ_mol": {"ωB97M-V": -30.0, "PW6B95-D3(BJ)": -27.6, "PBE0-D3(BJ)": -30.5, "r²SCAN-D4": -29.8, "range": "2.9 kJ/mol, 10% of their mean size", "signs": "agree"}, "entropy_at_298_K_J_mol_K": -145.6, "parting": ["Mo–C 2.23 Å, order 0.54; summed over that group's 5 donor atoms, 2.41", "H–O 0.98 Å, order 0.93"], "forming": ["Mo–O 3.66 Å, order 0.00", "H–C 2.90 Å, order 0.00"], "charge_on_the_first_reactants_atoms_e": 0.08}]}], "rates": {"°C": [100, 200, 300, 400], "log10_rate_constant_cm3_per_molecule_and_s": {"ωB97M-V": [-38.5, -33.7, -30.5, -28.2], "PW6B95-D3(BJ)": [-38.3, -33.5, -30.3, -28.0], "PBE0-D3(BJ)": [-36.5, -32.0, -29.1, -26.9], "r²SCAN-D4": [-32.7, -29.0, -26.6, -24.8], "range": [5.8, 4.7, 3.9, 3.4]}, "ωB97M-V_log10_chance_per_collision": [-29.1, -24.3, -21.2, -18.9], "ωB97M-V_limited_at_300_°C_by": "a saddle", "ωB97M-V_tunnelling_factor_at_the_highest_saddle": [2.7, 1.9, 1.5, 1.4]}, "doubts": ["Some of these results are doubtful; see the notes after them."], "notes_on_the_results": {"doubts": ["On the potential the singlet saddle's descent towards the reactants stops in a strained form, about 135 kJ/mol over them. The way between the two wasn't sought, so the barrier may be higher."]}, "run_times": ["search over shapes, conformers and spins, with the learned potential OrbMol-v2 (35 atoms): 283 s on 16 vCPUs (Intel Xeon).", "ωB97X-D3(BJ) relaxations and vibrations, and single points in four functionals, in PySCF, 2 runs (24 to 35 atoms): 2,932 to 4,807 s each on 16 vCPUs (AMD EPYC).", "search over shapes, conformers and spins, with the learned potential OrbMol-v2, 3 runs (6 to 24 atoms): 12 to 299 s each on 4 vCPUs (AMD EPYC).", "ωB97X-D3(BJ) relaxations and vibrations, and single points in four functionals, in PySCF, 2 runs (6 to 17 atoms): 31 to 633 s each on 4 vCPUs (AMD EPYC).", "search for a reaction's path, with the learned potential OrbMol-v2, 2 runs (41 atoms): 3,947 to 4,739 s each on 16 vCPUs (AMD EPYC).", "ωB97X-D3(BJ) saddle search and vibrations, and single points in four functionals, in PySCF (41 atoms): 12,400 s on 16 vCPUs (AMD EPYC).", "ωB97X-D3(BJ) relaxation of a complex, its vibrations, and single points in four functionals, in PySCF (41 atoms): 14,907 s on 16 vCPUs (AMD EPYC)."]}